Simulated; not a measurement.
{"title": "Ordered monolayers of R–OH (R = octyl) on bare MgO(100)", "method": "Plane-wave PAW DFT in VASP 6.6.1, at 0 K with no vibrations. rev-vdW-DF2 relaxed the structures, and r²SCAN+rVV10, optB88-vdW and BEEF-vdW are single points on those. The three vdW-DFs use VASP's recommended PAW datasets at 500 eV, and r²SCAN+rVV10 harder ones at 600 eV. The single points have real-space projectors, a dipole correction and on a metal a finer mesh of k-points than the relaxations. Smearing is Gaussian, of 0.15 eV on a metal and otherwise 0.03, and energies are extrapolated to none. At each density, rigid molecules with extended chains were packed from random starts, the learned potential PET-MAD-S with D3 relaxed and varied the best of those, and DFT relaxed the lowest few. The free molecule is the lowest of up to four conformers, with its chain extended. A second search on the potential began from the lowest arrangements of the heads and their protons that it had found with ethyl tails.", "known_errors": "This kind of calculation missed our marks against measured monolayers, each of which was compared at its measured density, or else at the one with the lowest energy per molecule. For 33 layers the change of work function was off by 0.5 to 0.6 eV (69 to 87%, by the functional), mostly too negative, which is about as poor as guessing one value. Only 8 of those were measured from a clean face, and there rev-vdW-DF2 was off by 0.4 eV (56%). The tilts of 22 were off by 23° (109%), mostly too large. The thicknesses of 13 were off by 18%, and the densities of 18 by 19%, both mostly too small. The energies are unchecked. A second, harder search of 55 random layers found a packing over 0.1 eV lower for 3 of them, by up to 0.3 eV (16%). It moved their changes of work function, which depend strongly on the packing, by about 0.14 eV (12%) on average, and by up to 1.6 eV. Finer k-points moved 16 layers' energies by at most 0.02 eV (0.3% on average). The layer is a perfect crystal with at most three molecules in its cell, on a flat face. So small a cell can space the heads unevenly, which overstates a layer's crowding. A real layer has disordered chains, domains and pinholes, and may rebuild the face, as thiolates do on Cu, Ag and Au by binding adatoms. The search started from the stated form of the head, with acidic protons free to move, so another form may be lower. No barrier to forming the layer, or to its falling apart, was calculated. The energies leave out the entropy that a gas loses on binding, and any solvent, so they don't by themselves say which density forms. ", "face": {"name": "bare MgO(100)", "made": "The slab was cut from the bulk crystal, with 3 planes, of which the lowest is held. Its back is bare and relaxed. It keeps the lattice constants of r²SCAN+rVV10, and was relaxed again in each layer's own cell."}, "molecule": {"formula": "C₈H₁₈O", "smiles": "OCCCCCCCC", "R": "octyl"}, "equation": "R–OH → RO* + H*", "notation": "* marks what is on the face, and a negative energy is downhill from the clean face and the gas. The H* is on one of the face's anions. A tilt is from the face's normal, and the thickness runs from the clean face's highest atom to each molecule's highest, both other than H, and is averaged over the cell's molecules. The change of work function is that of the vacuum level over the face, against that under the slab. It leaves out band bending.", "layers": [{"molecules_per_nm²": 4.55, "area_per_molecule_Å²": 22.0, "molecules_in_the_cell": 2, "k_points": "3×3", "energy_of_the_equation_per_molecule_eV": {"rev-vdW-DF2": -1.37, "r²SCAN+rVV10": -1.47, "optB88-vdW": -1.7, "BEEF-vdW": -1.04}, "energy_per_area_in_rev-vdW-DF2_eV_per_nm²": -6.2, "change_of_work_function_eV": {"rev-vdW-DF2": 0.03, "r²SCAN+rVV10": 0.1, "optB88-vdW": 0.03, "BEEF-vdW": 0.1}, "tilt_of_each_tail_degrees": [38, 40], "thickness_Å": 10.1, "gauche_bonds_within_the_cell's_tails": 0, "each_molecule's_bonds_to_the_face_Å": ["O–Mg 2.07", "O–Mg 2.09"], "packings_relaxed_with_the_potential": 412, "DFT's_other_packings_above_it_eV_per_molecule": [0.09, 0.12], "notes_on_the_results": {"doubts": ["Protons moved as it relaxed. In each cell the molecules have given 1 to the face, where by the equation they give 2. The values are of the relaxed structure."]}}, {"molecules_per_nm²": 3.79, "area_per_molecule_Å²": 26.4, "molecules_in_the_cell": 1, "k_points": "3×4", "energy_of_the_equation_per_molecule_eV": {"rev-vdW-DF2": -1.26, "r²SCAN+rVV10": -1.35, "optB88-vdW": -1.59, "BEEF-vdW": -0.96}, "energy_per_area_in_rev-vdW-DF2_eV_per_nm²": -4.8, "change_of_work_function_eV": {"rev-vdW-DF2": -0.49, "r²SCAN+rVV10": -0.46, "optB88-vdW": -0.5, "BEEF-vdW": -0.48}, "tilt_of_each_tail_degrees": [49], "thickness_Å": 8.6, "gauche_bonds_within_the_cell's_tails": 0, "each_molecule's_bonds_to_the_face_Å": ["O–Mg 2.20"], "packings_relaxed_with_the_potential": 177, "DFT's_other_packings_above_it_eV_per_molecule": [0.04, 0.07], "doubts": ["Some of these results are doubtful; see the notes after them."], "notes_on_the_results": {"doubts": ["Protons moved as it relaxed. In each cell the molecules have given none to the face, where by the equation they give 1. The values are of the relaxed structure."]}}, {"molecules_per_nm²": 3.25, "area_per_molecule_Å²": 30.8, "molecules_in_the_cell": 2, "k_points": "2×3", "energy_of_the_equation_per_molecule_eV": {"rev-vdW-DF2": -1.3, "r²SCAN+rVV10": -1.4, "optB88-vdW": -1.61, "BEEF-vdW": -1.0}, "energy_per_area_in_rev-vdW-DF2_eV_per_nm²": -4.2, "change_of_work_function_eV": {"rev-vdW-DF2": -0.11, "r²SCAN+rVV10": -0.06, "optB88-vdW": -0.11, "BEEF-vdW": -0.06}, "tilt_of_each_tail_degrees": [54, 56], "thickness_Å": 7.8, "gauche_bonds_within_the_cell's_tails": 0, "each_molecule's_bonds_to_the_face_Å": ["O–Mg 2.06", "O–Mg 2.11"], "packings_relaxed_with_the_potential": 390, "DFT's_other_packings_above_it_eV_per_molecule": [0.01, 0.04], "notes_on_the_results": {"doubts": ["Protons moved as it relaxed. In each cell the molecules have given 1 to the face, where by the equation they give 2. The values are of the relaxed structure."]}}], "between_the_densities": {"molecules_per_nm²_with_the_lowest_energy_per_molecule": {"rev-vdW-DF2": 4.55, "r²SCAN+rVV10": 4.55, "optB88-vdW": 4.55, "BEEF-vdW": 4.55}, "one_density_is_within_0.05_eV_of_the_lowest_in_every_method": true, "energy_of_each_added_molecule_eV": {"from 3.25 to 3.79 per nm²": {"rev-vdW-DF2": -1.1, "r²SCAN+rVV10": -1.0, "optB88-vdW": -1.5, "BEEF-vdW": -0.7}, "from 3.79 to 4.55 per nm²": {"rev-vdW-DF2": -1.9, "r²SCAN+rVV10": -2.1, "optB88-vdW": -2.2, "BEEF-vdW": -1.5}}, "note": "An added molecule's energy is a small difference between two layers, which magnifies their errors several times."}, "structure_of_one_layer": {"molecules_per_nm²": 4.55, "cell_Å": [[-5.933, 2.966, 0.0], [-2.966, -5.933, 0.0], [0.0, 0.0, 36.0]], "atoms_Å": ["Mg -5.95 -0.01 1.04 held", "O -4.47 -1.49 1.00 held", "Mg -4.49 -1.48 3.15", "O -5.96 -0.01 3.16", "Mg -5.86 0.07 5.41", "O -4.47 -1.48 5.23", "Mg -0.02 -0.01 1.04 held", "O -4.47 1.48 1.00 held", "Mg -4.46 1.48 3.15", "O -0.00 0.00 3.15", "Mg -0.07 -0.06 5.23", "O -4.45 1.50 5.27", "Mg -2.98 -0.01 1.04 held", "O -1.50 -1.49 1.00 held", "Mg -1.50 -1.50 3.14", "O -2.98 -0.01 3.13", "Mg -2.98 -0.02 5.22", "O -1.53 -1.50 5.25", "Mg -5.95 -2.97 1.04 held", "O -4.47 -4.46 1.00 held", "Mg -4.47 -4.45 3.14", "O -5.96 -2.96 3.17", "Mg -5.89 -3.05 5.40", "O -4.44 -4.49 5.25", "Mg -2.98 -2.97 1.04 held", "O -7.43 -1.49 1.00 held", "Mg -7.42 -1.49 3.12", "O -2.98 -2.99 3.14", "Mg -3.05 -2.92 5.21", "O -7.53 -1.52 5.41", "O -6.35 -0.41 7.36", "C -6.98 0.46 8.28", "C -7.12 -0.19 9.66", "C -5.79 -0.47 10.35", "C -5.95 -1.30 11.62", "C -4.63 -1.59 12.34", "C -4.80 -2.44 13.60", "C -3.46 -2.76 14.28", "C -3.61 -3.61 15.54", "H -6.40 1.41 8.38", "H -7.99 0.77 7.92", "H -7.68 -1.14 9.53", "H -7.75 0.46 10.30", "H -5.29 0.49 10.59", "H -5.11 -0.99 9.65", "H -6.64 -0.77 12.32", "H -6.45 -2.25 11.38", "H -3.95 -2.10 11.64", "H -4.13 -0.63 12.59", "H -5.46 -1.91 14.32", "H -5.32 -3.38 13.34", "H -2.81 -3.28 13.55", "H -2.95 -1.82 14.53", "H -4.22 -3.08 16.30", "H -4.12 -4.56 15.32", "H -2.63 -3.84 15.99", "O -5.78 -2.87 7.48", "C -6.08 -3.78 8.54", "C -4.81 -4.21 9.27", "C -5.06 -5.12 10.48", "C -3.77 -5.47 11.23", "C -3.99 -6.31 12.49", "C -2.69 -6.61 13.24", "C -2.88 -7.47 14.49", "C -1.57 -7.74 15.23", "H -6.79 -3.30 9.25", "H -6.60 -4.66 8.11", "H -4.28 -3.29 9.61", "H -4.14 -4.71 8.55", "H -5.57 -6.05 10.15", "H -5.76 -4.62 11.17", "H -3.09 -6.00 10.55", "H -3.25 -4.53 11.51", "H -4.69 -5.78 13.17", "H -4.49 -7.26 12.22", "H -1.98 -7.12 12.56", "H -2.20 -5.66 13.53", "H -3.59 -6.97 15.18", "H -3.35 -8.43 14.21", "H -0.84 -8.25 14.58", "H -1.10 -6.80 15.57", "H -1.73 -8.38 16.12", "H -7.26 -1.21 6.36", "H -5.95 -1.88 7.70"]}, "run_times": ["rev-vdW-DF2 relaxation of a molecule in VASP, with the learned potential PET-MAD-S choosing the steps, 2 runs (27 atoms): 233 to 370 s each on 32 vCPUs (AMD EPYC).", "single points of a molecule in VASP, in rev-vdW-DF2, optB88-vdW, BEEF-vdW (27 atoms): 374 s on 32 vCPUs (AMD EPYC).", "single points of a molecule in VASP, in r²SCAN+rVV10 (27 atoms): 314 s on 32 vCPUs (Intel Xeon).", "search over packings with the learned potential PET-MAD-S and D3, 12 runs (48 to 96 atoms): 359 to 928 s each on 32 vCPUs (AMD EPYC, Intel Xeon).", "rev-vdW-DF2 relaxation in VASP, with the learned potential PET-MAD-S choosing the steps, 6 runs (84 to 96 atoms): 173 to 777 s each on 32 vCPUs (AMD EPYC, Intel Xeon).", "rev-vdW-DF2 relaxation in VASP, with the learned potential PET-MAD-S choosing the steps, 10 runs (18 to 45 atoms): 182 to 640 s each on 16 vCPUs (AMD EPYC, Intel Xeon).", "single points in VASP, in rev-vdW-DF2, optB88-vdW, BEEF-vdW, 2 runs (84 to 96 atoms): 286 to 412 s each on 32 vCPUs (AMD EPYC, Intel Xeon).", "single points in VASP, in r²SCAN+rVV10, 6 runs (18 to 96 atoms): 158 to 453 s each on 32 vCPUs (AMD EPYC, Intel Xeon).", "single points in VASP, in rev-vdW-DF2, with spin, 2 runs (84 to 96 atoms): 271 to 286 s each on 32 vCPUs (AMD EPYC).", "single points in VASP, in rev-vdW-DF2, optB88-vdW, BEEF-vdW, 4 runs (18 to 45 atoms): 293 to 1,028 s each on 16 vCPUs (AMD EPYC, Intel Xeon).", "search over packings with the learned potential PET-MAD-S and D3, 6 runs (27 to 45 atoms): 136 to 309 s each on 16 vCPUs (AMD EPYC).", "single points in VASP, in rev-vdW-DF2, with spin (45 atoms): 291 s on 16 vCPUs (AMD EPYC)."]}